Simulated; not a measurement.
{"formula": "Sr3Al2(SeO3)6", "space_group": "R-3c", "property": "band gap", "method": {"name": "HSE06, without phonons or spin–orbit coupling, but for the values that name the coupling", "program": "dft", "known_error": "In our tests on crystals other than halides to which it gave 4 to 6 eV, HSE06 missed 14 measured band gaps by 0.4 eV on average, nearly always too narrow, and 28 edges of absorption by as much, either way."}, "notes": ["Coordinates of k are in the reciprocal axes of the conventional cell."], "values": {"band_gap_eV": 5.39, "gap_type": "indirect", "valence_top_at": "zone-boundary point k = (0, 0.5, 1)", "conduction_bottom_at": "Γ", "least_direct_gap_eV": 5.51, "least_direct_gap_at": "Γ", "band_gap_with_spin_orbit_eV": 5.39}, "structure": {"cell": {"a": 8.732, "c": 38.166}, "sites": [["Sr", "18e", 0.4131, 0, 0.25], ["Al", "6a", 0, 0, 0.25], ["Al", "6b", 0, 0, 0], ["Se", "36f", 0.0039, 0.2825, 0.6948], ["O", "36f", 0.0239, 0.1833, 0.0308], ["O", "36f", 0.0578, 0.2357, 0.3865], ["O", "36f", 0.092, 0.2061, 0.2208]], "relaxed_in": "r²SCAN", "starting_structure": "a guess, made by putting other elements into another crystal's structure, and relaxing or resizing it with learned potentials"}, "ground_state": {"method": "r²SCAN", "program": "dft", "energy_above_hull_meV_per_atom": 0, "band_gap_eV": 4.38, "magnetic_order": "none"}, "notes_on_the_results": {"notes": ["Spin–orbit coupling doesn't change the gap in r²SCAN on this structure, and so is taken not to change HSE06's."]}, "run_times": {"this_property": ["HSE06 single point with band energies (58 atoms, 16 k-points, bands at 2 k-points): 58 s on 32 vCPUs (AMD EPYC).", "r²SCAN+SOC single point with band energies (58 atoms, 16 k-points, with a search for the band edges over many further k-points): 44 s on 16 vCPUs (AMD EPYC).", "Together these used 43 vCPU-minutes.", "Of these, the runs added for a study of the band edges with spin–orbit coupling (methods run: r²SCAN+SOC) used 12 vCPU-minutes.", "A calculation may also rest on runs that weren't added for it."]}}